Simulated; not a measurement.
{"series": "On fluorinated bixbyite In₂O₃(111), with 3.4 F per nm², one In atom takes one PMe₃ after another", "what_changes": "their number", "about": "These values are gathered from the members' own records, and the series may have further members that aren't given here. A pair of members is compared in the methods that have both. The methods disagree on it if two put it in opposite orders, each by more than any stated margin, and it's otherwise too close to tell if one is within that margin. Signs are counted likewise. A percentage is null where the mean size is within the margin. Agreement between methods doesn't show that they're right.", "quantities": [{"quantity": "the energy of the whole removal from this site, in eV", "methods_and_checks": ["A model of a step in thermal atomic layer etching. Materials and reagents are varied systematically, so this pair needn't be a known or workable etch. Each value is the energy of its equation's right side less the left, so a large positive one is a very unfavourable step. What isn't in square brackets is a gas. Each gas is the one written molecule, though some would condense or form dimers, as those of Al and Ga do strongly. Plane-wave PAW DFT, with no zero-point terms. Learned potentials proposed the structures, r²SCAN+rVV10 converged them, and any other method is a single point on those. RPBE has no dispersion term, so can put a state that dispersion binds, as it does a large adsorbed molecule, far too high. This sort of step hasn't been checked against measurements on surfaces. With two or more ligands on the atom, one search alone can miss a far lower form. "], "members": [{"member": "1", "note": "[surface] + PMe₃ → [vacancy] + InF₃(PMe₃).", "r²SCAN+rVV10": 4.9, "HSE06-D3(BJ)": 4.45, "rev-vdW-DF2": 3.97, "RPBE": 2.57, "ωB97M-V": 5.04}, {"member": "2", "note": "[surface] + 2 PMe₃ → [vacancy] + InF₃(PMe₃)₂.", "r²SCAN+rVV10": 3.79, "HSE06-D3(BJ)": 3.4, "rev-vdW-DF2": 3.0, "RPBE": 1.94, "ωB97M-V": 4.03}], "agreement": {"margin": 0.03, "all methods but RPBE": {"on_each_member's_sign": {"agree": 2, "disagree": 0}, "on_each_pair's_order": {"agree": 1, "disagree": 0}}, "all methods": {"on_each_member's_sign": {"agree": 2, "disagree": 0}, "on_each_pair's_order": {"agree": 1, "disagree": 0}}, "HSE06-D3(BJ) against r²SCAN+rVV10": {"on_each_member's_sign": {"agree": 2, "disagree": 0}, "on_each_pair's_order": {"agree": 1, "disagree": 0}, "mean_difference": -0.42, "mean_absolute_difference_as_percent_of_the_mean_size": 9.7, "mean_absolute_difference_in_changes_between_members_as_percent_of_their_mean_size": 5.4}, "rev-vdW-DF2 against r²SCAN+rVV10": {"on_each_member's_sign": {"agree": 2, "disagree": 0}, "on_each_pair's_order": {"agree": 1, "disagree": 0}, "mean_difference": -0.86, "mean_absolute_difference_as_percent_of_the_mean_size": 19.8, "mean_absolute_difference_in_changes_between_members_as_percent_of_their_mean_size": 12.6}, "ωB97M-V against r²SCAN+rVV10": {"on_each_member's_sign": {"agree": 2, "disagree": 0}, "on_each_pair's_order": {"agree": 1, "disagree": 0}, "mean_difference": 0.19, "mean_absolute_difference_as_percent_of_the_mean_size": 4.4, "mean_absolute_difference_in_changes_between_members_as_percent_of_their_mean_size": 9.0}, "RPBE against r²SCAN+rVV10": {"on_each_member's_sign": {"agree": 2, "disagree": 0}, "on_each_pair's_order": {"agree": 1, "disagree": 0}, "mean_difference": -2.09, "mean_absolute_difference_as_percent_of_the_mean_size": 48.1, "mean_absolute_difference_in_changes_between_members_as_percent_of_their_mean_size": 43.2}}}]}